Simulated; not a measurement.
{"title": "H dissolved in ordered TiTaN₂, between its sites and at its vacancies", "series": ["H in conducting nitrides, at vacancies", "H in conducting nitrides, between the sites", "Light impurities in ordered TiTaN₂, at N vacancies", "Light impurities in ordered TiTaN₂, at Ta vacancies", "Light impurities in ordered TiTaN₂, at Ti vacancies", "Light impurities in ordered TiTaN₂, between the sites"], "method": "Plane-wave PAW DFT in VASP 6.6.1, in a neutral periodic cell of the ideal crystal, of fixed size, with no spin–orbit coupling. The supercells have no spin, though PBEsol tested the guest's main structures for a moment. The learned potentials PET-OMat-S 1.0 and PET-MAD-S 1.6 proposed structures and shaped the optimiser's steps, and give none of the values. r²SCAN relaxed them with quicker settings: a coarse 2×2×2 k-mesh, a smearing of 0.2 eV, a cutoff of 400 eV, and softer PAW datasets, some with fewer semicore shells. Those also gave the guest's force constants, by central differences with the host held still. Its final energies are single points at 500 eV, with the recommended or harder datasets, on a 5×5×5 mesh in the coarse mesh's density (Harris's energy), extrapolated from a smearing of 0.1 eV to none. For those each structure was given any symmetry that it had within 0.1 Å, and stretched to those datasets' lattice, which was relaxed at 800 eV. r²SCAN+rVV10, PBEsol and RPBE gave single points at those structures on the coarse mesh, stretched to each one's own lattice (for r²SCAN+rVV10 only to first order, by the pressure), and take r²SCAN's correction for the mesh and its force constants. Each relaxed its own gases and elements.", "search": "Each potential relaxed the guest from starts all over the crystal and within 2.8 Å of each vacancy, and shook the lowest forms. Forms with a neighbour of another element in the vacancy, and the guest at that neighbour's site, were also sought. r²SCAN screened the unlike low ones by single points, and relaxed the likeliest. A lower form can be missed, and the guest meets no other defect or guest. Twenty random cases were searched again, harder and from another seed but with the same potentials. They gave no lower interstitial, and one trap that was 0.04 eV lower. ", "definitions": "A solution energy is that of putting one guest atom in the crystal, in the lowest form found, and is positive where that costs energy. It's static unless it has the zero-point energies, of the guest and the gas alone. At a vacancy the guest may take the empty site or lie beside it, and the removed atom joins its own pure element (N₂ gas; body-centred cubic Ta; hexagonal close-packed Ti), so those energies are lower in a crystal that is poor in that element, and the sites are not for one equilibrium. A binding energy is that gained when an interstitial guest meets a vacancy that is already there. A solubility is the guests per host atom in equilibrium with 1 bar of each named gas, for an ideal gas and guests that don't meet. Above about −2 it only says how far the guest's activity must fall for the solution to be dilute, and any compound that the guest forms with the host would cap it. Values at a temperature count the guest's own harmonic vibrations and its equivalent places, but not the host's vibrations, expansion, melting or changes of phase, which can be worth a decade or two. A relaxation volume is the defect's swelling of the crystal at a fixed shape: the rise in the cell's pressure times its volume, over the bulk modulus for an even scaling of the perfect crystal. A free crystal's can differ much where the crystal is anisotropic or its atoms shift under pressure, and a small one even in sign. The strain energy is roughly what the even swelling would release, and hasn't been taken off.", "known_errors": "We found no sound measurement for this sort of guest and host, so these values are unchecked. In tests, a still finer mesh moved solution and binding energies by up to 0.07 eV (6%) in eight cases, harder datasets at 600 eV by up to 0.04 eV (1%) in six, and a self-consistent density moved five solution energies by up to 0.03 eV (1%). Seventeen metals' vacancies were within 3% of a second program's. The fine mesh's own correction can be 0.6 eV (20 to 60%), so the other methods, which borrow it, aren't wholly independent. The cell's size wasn't tested. Relaxation volumes come from the coarse mesh, and were up to 12% off for five interstitials, and probably about 20% for copper's vacancy, though one doubtful test gave 50%.", "doubts": ["Some of these results are doubtful; see the notes after them."], "host": {"name": "ordered TiTaN₂", "structure": "rock salt with its two metals in the γ-LiFeO₂ order, as a model of the random alloy", "space_group": "I4_1/amd (141)", "r²SCAN lattice constants, Å": [4.325, 4.325, 8.662], "r²SCAN bulk modulus, under a uniform stretch with no relaxation, GPa": 323, "supercell": "128 sites, about 12 Å or more from their images", "formation energy, eV per atom": {"r²SCAN": -1.48, "r²SCAN+rVV10": -1.56, "PBEsol": -1.53, "RPBE": -1.12}, "r²SCAN mean Bader charges, e": {"Ti": 1.72, "Ta": 2.0, "N": -1.86}}, "forms": {"as an interstitial": {"solution energy, eV": {"from H₂ gas": {"static": {"r²SCAN": 1.93, "r²SCAN+rVV10": 1.94, "PBEsol": 2.33, "RPBE": 2.28}, "with zero-point energies": {"r²SCAN": 2.08, "r²SCAN+rVV10": 2.09, "PBEsol": 2.48, "RPBE": 2.43}}}, "agreement": "r²SCAN, r²SCAN+rVV10, PBEsol and RPBE put the static solution energy from H₂ gas from 1.93 to 2.33 eV, a spread of 21% of r²SCAN's value.", "log₁₀ of the solubility in this form": {"under H₂": {"100 °C": {"r²SCAN": -30.9, "r²SCAN+rVV10": -31.0, "PBEsol": -36.4, "RPBE": -35.7}, "400 °C": {"r²SCAN": -18.8, "r²SCAN+rVV10": -18.8, "PBEsol": -21.8, "RPBE": -21.4}, "800 °C": {"r²SCAN": -13.2, "r²SCAN+rVV10": -13.2, "PBEsol": -15.1, "RPBE": -14.9}}}, "r²SCAN's lowest form": {"form": "The guest lies 1.83 Å from the nearest site, which is one of N.", "guest's nearest atoms' distances, Å": {"Ta": [1.8, 1.83], "Ti": [1.8, 1.82], "N": [1.99, 2.01, 2.07, 2.08]}, "guest's Bader charge, e": -0.45, "guest's Bader volume, Å³": 2.9, "quanta of the guest's vibrations, meV": [172, 186, 204], "relaxation volume, Å³": 4.5, "strain energy of the fixed cell, eV": 0.02}}, "at the N vacancy": {"lone vacancy's formation energy, eV": {"r²SCAN": 1.75, "r²SCAN+rVV10": 1.96, "PBEsol": 2.63, "RPBE": 1.52}, "solution energy, with the making of the vacancy, eV": {"from H₂ gas": {"static": {"r²SCAN": 1.37, "r²SCAN+rVV10": 1.53, "PBEsol": 2.17, "RPBE": 1.4}, "with zero-point energies": {"r²SCAN": 1.42, "r²SCAN+rVV10": 1.58, "PBEsol": 2.23, "RPBE": 1.45}}}, "binding energy, eV": {"static": {"r²SCAN": 2.31, "r²SCAN+rVV10": 2.36, "PBEsol": 2.79, "RPBE": 2.41}, "with zero-point energies": {"r²SCAN": 2.41, "r²SCAN+rVV10": 2.46, "PBEsol": 2.89, "RPBE": 2.51}}, "agreement": "r²SCAN, r²SCAN+rVV10, PBEsol and RPBE put the static binding energy from 2.31 to 2.79 eV, a spread of 21% of r²SCAN's value.", "log₁₀ of the vacancies per host atom that would trap half of the guests": {"100 °C": {"r²SCAN": -32.6, "r²SCAN+rVV10": -33.3, "PBEsol": -39.1, "RPBE": -33.9}, "400 °C": {"r²SCAN": -18.2, "r²SCAN+rVV10": -18.6, "PBEsol": -21.8, "RPBE": -18.9}, "800 °C": {"r²SCAN": -11.6, "r²SCAN+rVV10": -11.8, "PBEsol": -13.8, "RPBE": -12.0}}, "in r²SCAN": {"form": "The guest is on a site of N, 0.03 Å from its centre.", "guest's nearest atoms' distances, Å": {"Ti": [2.02, 2.04, 2.06], "Ta": [2.03, 2.05, 2.08]}, "guest's Bader charge, e": -0.77, "guest's Bader volume, Å³": 4.6, "quanta of the guest's vibrations, meV": [104, 119, 141], "relaxation volume, Å³": 0.0, "strain energy of the fixed cell, eV": 0.0, "atoms around the guest (x y z from it, Å)": "Ti -0.02 0.00 2.02; Ta 2.03 0.00 -0.04; Ti -0.02 2.04 -0.06; Ta -2.05 0.00 -0.04; Ti -0.01 -2.06 -0.04; Ta -0.02 -0.02 -2.08; N -0.02 -2.19 2.14; N -0.02 2.20 2.14; N 2.18 -0.02 2.17; N 2.17 2.19 -0.05; N 2.17 -2.21 -0.08; N -2.22 -0.01 2.18; N 0.01 2.18 -2.22; N -2.21 2.20 -0.06; N 2.17 0.00 -2.25; N -2.21 -2.21 -0.08; N -0.02 -2.20 -2.23; N -2.21 0.02 -2.26"}}, "at the Ta vacancy": {"lone vacancy's formation energy, eV": {"r²SCAN": -0.79, "r²SCAN+rVV10": -0.57, "PBEsol": 0.64, "RPBE": -0.42}, "solution energy, with the making of the vacancy, eV": {"from H₂ gas": {"static": {"r²SCAN": 0.11, "r²SCAN+rVV10": 0.26, "PBEsol": 1.46, "RPBE": 0.68}, "with zero-point energies": {"r²SCAN": 0.32, "r²SCAN+rVV10": 0.46, "PBEsol": 1.67, "RPBE": 0.89}}}, "binding energy, eV": {"static": {"r²SCAN": 1.03, "r²SCAN+rVV10": 1.12}, "with zero-point energies": {"r²SCAN": 0.97, "r²SCAN+rVV10": 1.06, "PBEsol": 1.45, "RPBE": 1.13}}, "log₁₀ of the vacancies per host atom that would trap half of the guests": {"100 °C": {"r²SCAN": -13.1, "r²SCAN+rVV10": -14.3, "PBEsol": -19.6, "RPBE": -15.3}, "400 °C": {"r²SCAN": -7.3, "r²SCAN+rVV10": -8.0, "PBEsol": -10.9, "RPBE": -8.5}, "800 °C": {"r²SCAN": -4.6, "r²SCAN+rVV10": -5.0, "PBEsol": -6.9, "RPBE": -5.3}}, "the lone vacancy, in r²SCAN": "Its lowest form found isn't the plain one. Site with no atom of its own within 0.7 Å: Ti (3.1 Å from the emptied site). An atom of Ti (0.1 Å from the emptied site) stands on a site of Ta.", "in r²SCAN": {"form": "The guest is on a site of Ti, 0.39 Å from its centre. Site with no atom of its own within 0.7 Å: N (1.8 Å from the guest). An atom of Ti (3.3 Å from the guest) stands on a site of Ta. An atom of N (1.0 Å from the guest) lies off the sites, or shares one.", "guest's nearest atoms' distances, Å": {"N": [1.03]}, "guest's Bader charge, e": 0.42, "guest's Bader volume, Å³": 2.2, "quanta of the guest's vibrations, meV": [131, 141, 402], "relaxation volume, Å³": -3.7, "strain energy of the fixed cell, eV": 0.01, "atoms around the guest (x y z from it, Å)": "N 0.01 0.00 1.03; N -2.26 0.00 -0.39; N 0.01 -2.26 -0.40; N 0.01 2.26 -0.40; N 2.27 0.00 -0.36; N -0.01 0.00 -2.54; Ta 0.01 -1.98 1.78; Ta 0.01 1.98 1.78; Ti -1.98 0.00 1.78; Ti 1.99 0.00 1.77; Ta -2.09 -2.07 -0.43; Ta -2.09 2.07 -0.43; Ta 2.11 2.09 -0.41; Ta 2.11 -2.09 -0.41; Ti 0.00 2.06 -2.50; Ti 0.00 -2.06 -2.50; Ti -2.07 0.00 -2.51; Ta 2.11 0.00 -2.51"}}, "at the Ti vacancy": {"lone vacancy's formation energy, eV": {"r²SCAN": 0.96, "r²SCAN+rVV10": 1.18, "PBEsol": 2.03, "RPBE": 1.03}, "solution energy, with the making of the vacancy, eV": {"from H₂ gas": {"static": {"r²SCAN": 1.83, "r²SCAN+rVV10": 1.97, "PBEsol": 2.92, "RPBE": 2.16}, "with zero-point energies": {"r²SCAN": 2.03, "r²SCAN+rVV10": 2.17, "PBEsol": 3.13, "RPBE": 2.37}}}, "binding energy, eV": {"static": {"r²SCAN": 1.07, "r²SCAN+rVV10": 1.15, "PBEsol": 1.44, "RPBE": 1.15}, "with zero-point energies": {"r²SCAN": 1.01, "r²SCAN+rVV10": 1.09, "PBEsol": 1.38, "RPBE": 1.1}}, "agreement": "r²SCAN, r²SCAN+rVV10, PBEsol and RPBE put the static binding energy from 1.07 to 1.44 eV, a spread of 35% of r²SCAN's value.", "log₁₀ of the vacancies per host atom that would trap half of the guests": {"100 °C": {"r²SCAN": -13.9, "r²SCAN+rVV10": -15.1, "PBEsol": -19.0, "RPBE": -15.1}, "400 °C": {"r²SCAN": -7.9, "r²SCAN+rVV10": -8.5, "PBEsol": -10.7, "RPBE": -8.5}, "800 °C": {"r²SCAN": -5.1, "r²SCAN+rVV10": -5.5, "PBEsol": -6.8, "RPBE": -5.5}}, "in r²SCAN": {"form": "The guest is on a site of Ti, 0.38 Å from its centre. Site with no atom of its own within 0.7 Å: N (1.8 Å from the guest). An atom of N (1.0 Å from the guest) lies off the sites, or shares one.", "guest's nearest atoms' distances, Å": {"N": [1.02]}, "guest's Bader charge, e": 0.42, "guest's Bader volume, Å³": 2.2, "quanta of the guest's vibrations, meV": [130, 141, 403], "relaxation volume, Å³": -1.8, "strain energy of the fixed cell, eV": 0.0, "atoms around the guest (x y z from it, Å)": "N 0.00 0.00 1.02; N 2.26 0.01 -0.40; N -2.26 -0.01 -0.40; N 0.01 -2.27 -0.37; N -0.01 2.27 -0.37; N 0.00 0.00 -2.48; Ti 0.00 -1.98 1.78; Ti 0.00 1.98 1.78; Ta 1.99 -0.01 1.77; Ta -1.99 0.01 1.77; Ta 2.10 -2.08 -0.42; Ta -2.10 2.08 -0.42; Ta -2.09 -2.10 -0.41; Ta 2.09 2.10 -0.41; Ti -2.09 0.01 -2.49; Ti 2.09 -0.01 -2.49; Ta 0.01 2.06 -2.53; Ta -0.01 -2.06 -2.53"}}}, "notes_on_the_results": {"doubts": ["In r²SCAN, vacancies of all its elements, in the crystal's own proportions, cost only -0.56 eV each. So the real crystal is probably full of them, and the ideal one may describe it poorly."]}, "run_times": ["a perfect crystal, relaxed in r²SCAN in VASP, 4 runs (1 to 8 atoms): 60 to 2,772 s each on 32 vCPUs (AMD EPYC, Intel Xeon).", "a perfect crystal, relaxed in PBEsol in VASP, 3 runs (1 to 8 atoms): 65 to 1,221 s each on 32 vCPUs (AMD EPYC, Intel Xeon).", "a perfect crystal, relaxed in RPBE in VASP, 3 runs (1 to 8 atoms): 53 to 1,261 s each on 32 vCPUs (AMD EPYC).", "a perfect crystal, relaxed in r²SCAN+rVV10 in VASP, 3 runs (1 to 8 atoms): 73 to 1,289 s each on 32 vCPUs (AMD EPYC).", "a reference gas, relaxed in r²SCAN in VASP, with its vibrations, 2 runs (2 atoms): 197 to 351 s each on 16 vCPUs (AMD EPYC).", "a reference gas, relaxed in PBEsol in VASP, with its vibrations, 2 runs (2 atoms): 131 to 195 s each on 16 vCPUs (AMD EPYC).", "a reference gas, relaxed in RPBE in VASP, with its vibrations, 2 runs (2 atoms): 90 to 185 s each on 16 vCPUs (AMD EPYC).", "a reference gas, relaxed in r²SCAN+rVV10 in VASP, with its vibrations, 2 runs (2 atoms): 550 to 1,448 s each on 16 vCPUs (AMD EPYC).", "single points in r²SCAN and r²SCAN+rVV10 in VASP, with Bader charges by critic2, and r²SCAN's levels on the fine mesh, 13 runs (127 to 129 atoms): 4,328 to 15,624 s each on 32 vCPUs (AMD EPYC, Intel Xeon).", "a PBEsol single point in VASP, on the coarse mesh, 13 runs (127 to 129 atoms): 862 to 1,377 s each on 16 vCPUs (AMD EPYC).", "a RPBE single point in VASP, on the coarse mesh, 13 runs (127 to 129 atoms): 801 to 1,501 s each on 16 vCPUs (AMD EPYC, Intel Xeon).", "a search for forms and paths with the learned potential PET-OMat-S 1.0, which only proposes structures (129 atoms): 1,423 s on 8 vCPUs (Intel Xeon).", "a search for forms and paths with the learned potential PET-MAD-S 1.6, which only proposes structures (129 atoms): 3,549 s on 8 vCPUs (AMD EPYC).", "the choice of the next runs, with any further paths from the learned potential PET-OMat-S 1.0, 8 runs: 2 to 22 s each on 4 vCPUs (AMD EPYC, Intel Xeon).", "a r²SCAN single point in VASP, to screen a proposed structure, 54 runs (127 to 129 atoms): 614 to 1,502 s each on 16 vCPUs (AMD EPYC, Intel Xeon).", "a r²SCAN relaxation in VASP, with the guest's force constants, 12 runs (128 to 129 atoms): 3,017 to 8,699 s each on 32 vCPUs (AMD EPYC, Intel Xeon).", "a r²SCAN search for a saddle in VASP, with the guest's force constants and a descent to its ends, 10 runs (129 atoms): 957 to 17,678 s each on 32 vCPUs (AMD EPYC, Intel Xeon).", "a r²SCAN search for a saddle in VASP, from an elastic band, with the guest's force constants and a descent to its ends, 2 runs (129 atoms): 7,951 to 18,410 s each on 32 vCPUs (AMD EPYC).", "PBEsol single points in VASP, with and without spin, 5 runs (128 to 129 atoms): 1,873 to 2,754 s each on 16 vCPUs (AMD EPYC, Intel Xeon).", "a search for single sites' forms with the learned potential PET-MAD-S 1.6, which only proposes structures, 3 runs (127 atoms): 771 to 853 s each on 4 vCPUs (AMD EPYC).", "a search for single sites' forms with the learned potential PET-OMat-S 1.0, which only proposes structures, 6 runs (127 atoms): 65 to 611 s each on 4 vCPUs (AMD EPYC, Intel Xeon).", "a r²SCAN relaxation in VASP, 6 runs (127 atoms): 3,758 to 7,790 s each on 32 vCPUs (AMD EPYC, Intel Xeon).", "a search for the guest's forms at a vacancy with the learned potential PET-OMat-S 1.0, which only proposes structures, 8 runs (128 atoms): 134 to 1,017 s each on 8 vCPUs (AMD EPYC, Intel Xeon).", "a search for the guest's forms at a vacancy with the learned potential PET-MAD-S 1.6, which only proposes structures, 3 runs (128 atoms): 177 to 737 s each on 8 vCPUs (AMD EPYC)."]}